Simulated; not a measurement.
{"property": "segregation of a dopant, solute or vacancy to a planar fault", "host": "Ru", "host_structure": "hcp", "fault": "coherent twin boundary on (1 0 -1 1)", "guest": "W on a site of Ru", "series": ["Guests on sites of Ru at the coherent twin boundary on (1 0 -1 1) in hcp Ru"], "definition": "A segregation energy is that of the cell with the guest at a site, less that with it at the reference, 8.4 Å from the fault's middle. A negative one means that the fault binds the guest. The crystal is mirrored across the boundary.", "method": "r²SCAN, with plane waves and PAW, in a fixed periodic cell of 252 sites, in which the faults lie 19 Å apart and the guest 9.7 Å from its images. The learned potential PET-MAD, which knows no charge, relaxed 15 starts, with the guest or its neighbours pushed off each site. r²SCAN relaxed every atom, from each ideal site, keeping each start's symmetry. The plane waves faded out smoothly about a cutoff of 450 eV, with Gaussian smearing of 0.2 eV, and energies are taken to zero width. It was relaxed on 4×3×1 k-points, and its energy is on 7×6×1 (generalised). The DFT code's search for lower electronic states ran on each final structure, on the coarser mesh, and included magnetic ones. PBEsol and RPBE repeated the main sites as single points on r²SCAN's structures, at 360 and 360 eV. The structures were scaled by 0.996 for PBEsol and 1.011 for RPBE, which brings the pure host to that functional's own volume. There is no spin–orbit coupling, and no vibration or temperature. Neighbours are listed out to 3.22 Å, or to 1.22 times the nearest one's distance if that is more.", "known_errors": "These segregation energies haven't been checked against measurements. Wider or longer cells, or denser k-meshes, moved the energies of ten substitutional solutes in nonmagnetic elemental metals by 0.005 eV (5%) on average, and at most by 0.02. Larger cells weren't tried in compounds. A search with three times the starts and no symmetry changed one of 13 cases drawn at random, none of them an interstitial, by over 0.01 eV. That was Ni in TiN, by 0.06, which can leave its site in several directions. A metal's expansion is an estimate, corrected by the finer mesh's stress and a guessed stiffness, and can differ by 0.05 Å from its relaxed structure's.", "segregation_energy_on_the_tighter_site_in_the_fault's_middle_plane_eV": {"r2SCAN": 0.114, "PBEsol": 0.137, "RPBE": 0.11}, "agreement": "The methods agree on the sign. They span 0.027, or 22% of their mean size.", "lowest_site_near_the_fault": {"height_ang": 0.0, "segregation_energy_eV": {"r2SCAN": -0.189, "PBEsol": -0.212, "RPBE": -0.173}}, "sites": [{"height_ang": 0.0, "segregation_energy_eV": {"r2SCAN": 0.114, "PBEsol": 0.137, "RPBE": 0.11}, "r2SCAN": {"without_the_guest": {"neighbours_ang": "2 Ru at 2.526, 4 Ru at 2.610, 2 Ru at 2.617, 1 Ru at 2.623, 2 Ru at 2.704", "bader_charge_e": 0.0}, "neighbours_ang": "2 Ru at 2.527, 2 Ru at 2.615, 4 Ru at 2.643, 1 Ru at 2.656, 2 Ru at 2.718", "move_off_the_site_ang": 0.02, "bader_charge_e": 0.91, "segregation_on_the_coarser_mesh_eV": 0.093}}, {"height_ang": 0.0, "segregation_energy_eV": {"r2SCAN": -0.189, "PBEsol": -0.212, "RPBE": -0.173}, "r2SCAN": {"without_the_guest": {"neighbours_ang": "2 Ru at 2.617, 1 Ru at 2.623, 2 Ru at 2.704, 4 Ru at 2.726, 4 Ru at 2.886", "bader_charge_e": 0.0}, "neighbours_ang": "2 Ru at 2.628, 1 Ru at 2.641, 2 Ru at 2.713, 4 Ru at 2.737, 4 Ru at 2.894", "move_off_the_site_ang": 0.01, "bader_charge_e": 0.89, "segregation_on_the_coarser_mesh_eV": -0.208}}, {"height_ang": -1.89, "segregation_energy_eV": {"r2SCAN": 0.008}, "r2SCAN": {"without_the_guest": {"neighbours_ang": "3 Ru at 2.609, 1 Ru at 2.675, 2 Ru at 2.685, 2 Ru at 2.704, 2 Ru at 2.716, 2 Ru at 2.726", "bader_charge_e": -0.01}, "neighbours_ang": "1 Ru at 2.602, 2 Ru at 2.639, 1 Ru at 2.682, 4 Ru at 2.711, 2 Ru at 2.717, 2 Ru at 2.734", "move_off_the_site_ang": 0.02, "bader_charge_e": 0.9, "segregation_on_the_coarser_mesh_eV": -0.01}}, {"height_ang": -8.07, "segregation_energy_eV": {"r2SCAN": 0.025}, "r2SCAN": {"without_the_guest": {"neighbours_ang": "6 Ru at 2.642, 6 Ru at 2.705", "bader_charge_e": 0.0}, "neighbours_ang": "6 Ru at 2.654, 6 Ru at 2.719", "move_off_the_site_ang": 0.0, "bader_charge_e": 0.9, "segregation_on_the_coarser_mesh_eV": 0.023}}, {"height_ang": -8.41, "role": "the reference", "stands_at_eV": 0.0, "r2SCAN": {"without_the_guest": {"neighbours_ang": "6 Ru at 2.643, 4 Ru at 2.702, 2 Ru at 2.705", "bader_charge_e": 0.0}, "neighbours_ang": "6 Ru at 2.655, 4 Ru at 2.716, 2 Ru at 2.722", "move_off_the_site_ang": 0.0, "bader_charge_e": 0.91}}], "relaxation_volume_at_the_reference_from_the_cell's_pressure_r2SCAN_ang3": 2.4, "clean_fault_r2SCAN": {"energy_mJ_per_m2": 589, "expansion_along_the_normal_ang": 0.06, "volume_for_each_site_ang3": 13.55}, "perfect_crystal_r2SCAN": {"space_group": "P6_3/mmc (194)", "unstrained_cell_to_which_the_indices_refer": {"a_ang": 2.704, "b_ang": 2.704, "c_ang": 4.263, "alpha": 90.0, "beta": 90.0, "gamma": 120.0}, "bulk_modulus_at_fixed_shape_and_sites_GPa": 338}, "structures_r2SCAN": {"about": "The atoms are those nearest the guest, in Å from it, with z along the fault's normal.", "cell_ang": [[0.0, -9.727, 0.0], [9.465, 4.864, 0.0], [0.0, 0.0, 37.078]], "at_a_height_of_0.0_ang": ["W 0.000 0.000 0.000", "Ru 0.000 -1.080 -2.284", "Ru 0.000 -1.080 2.284", "Ru 1.362 -2.232 0.000", "Ru -1.362 -2.232 0.000", "Ru 1.375 1.216 -1.902", "Ru 1.375 1.216 1.902", "Ru -1.375 1.216 -1.902", "Ru -1.375 1.216 1.902", "Ru 0.000 2.656 0.000", "Ru 2.718 0.015 0.000", "Ru -2.718 0.015 0.000", "Ru 2.704 -1.076 -2.279", "Ru 2.704 -1.076 2.279", "Ru -2.704 -1.076 -2.279", "Ru -2.704 -1.076 2.279", "Ru -2.701 2.626 0.000", "Ru 2.701 2.626 0.000", "Ru 0.000 -3.656 -1.882", "Ru 0.000 -3.656 1.882", "Ru 1.354 0.044 -4.303", "Ru 1.354 0.044 4.303", "Ru -1.354 0.044 -4.303", "Ru -1.354 0.044 4.303", "Ru 0.000 2.294 -3.974", "Ru 0.000 2.294 3.974", "Ru -1.352 3.787 -2.277", "Ru -1.352 3.787 2.277", "Ru 1.352 3.787 -2.277", "Ru 1.352 3.787 2.277"], "at_the_reference": ["W 0.000 0.000 0.000", "Ru 1.361 2.251 0.341", "Ru 0.000 -2.631 0.348", "Ru -1.361 2.251 0.341", "Ru 0.000 1.120 2.408", "Ru -1.360 -1.494 -1.723", "Ru 1.360 -1.494 -1.723", "Ru -1.367 -1.127 2.056", "Ru 1.367 -1.127 2.056", "Ru 2.718 -0.004 0.008", "Ru -2.718 -0.004 0.008", "Ru 1.353 1.136 -2.071", "Ru -1.353 1.136 -2.071", "Ru -2.702 -2.614 0.340", "Ru 2.702 -2.614 0.340", "Ru 2.703 1.119 2.396", "Ru -2.703 1.119 2.396", "Ru 0.000 -0.366 -3.764", "Ru 0.000 3.374 -1.712", "Ru 0.000 3.731 2.043", "Ru 0.000 -3.727 -2.052", "Ru 1.354 -0.011 4.442", "Ru -1.354 -0.011 4.442", "Ru -1.353 -3.747 2.396", "Ru 1.353 -3.747 2.396", "Ru 4.057 2.248 0.343", "Ru -2.703 -0.368 -3.767", "Ru 2.703 -0.368 -3.767", "Ru -4.057 2.248 0.343", "Ru 2.702 3.375 -1.718"]}, "run_times": ["r²SCAN relaxation of the perfect crystal, in the DFT code (2 atoms): 19 s on 8 vCPUs (AMD EPYC).", "a search of a boundary's structures on the learned potential PET-MAD (36 atoms): 39 s on 16 vCPUs (Intel Xeon).", "r²SCAN relaxation of a fault, with single points of it and of the perfect crystal, in the DFT code (36 atoms): 875 s on 16 vCPUs (AMD EPYC).", "a search of a guest's sites and forms on the learned potential PET-MAD (252 atoms): 62 s on 16 vCPUs (Intel Xeon).", "r²SCAN runs of the wide cell without a guest, in the DFT code, 2 runs (252 atoms): 1,041 to 3,319 s each on 16 vCPUs (AMD EPYC 9755, Intel Xeon).", "r²SCAN relaxation and single point of a guest at one site, in the DFT code, 5 runs (252 atoms): 3,431 to 8,805 s each on 32 vCPUs (AMD EPYC 9755, Intel Xeon).", "PBEsol search for the perfect crystal's volume, in the DFT code (2 atoms): 7 s on 8 vCPUs (AMD EPYC).", "PBEsol single points on r²SCAN's structures, in the DFT code, 3 runs (252 atoms): 2,380 to 3,070 s each on 32 vCPUs (AMD EPYC 9755).", "RPBE search for the perfect crystal's volume, in the DFT code (2 atoms): 9 s on 8 vCPUs (AMD EPYC).", "RPBE single points on r²SCAN's structures, in the DFT code, 3 runs (252 atoms): 2,602 to 4,183 s each on 32 vCPUs (AMD EPYC 9755)."]}